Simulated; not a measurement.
{"reaction": "Rh(C2H4)2(acac) + CH3CH2I → Rh(C2H4)2(C2H5)(acac)I", "what": "Oxidative addition in the gas: the metal inserts into the C–I bond of CH3CH2I.", "abbreviations": {"acac": "acetylacetonate, C5H7O2"}, "about": "One reaction of two uncharged molecules in the gas. The first is a precursor for atomic layer or chemical vapour deposition, a fragment of one or the product of its earlier exchanges, and the other a co-reactant, etchant, by-product or radical that it may meet. Such reactions run where doses overlap, and are only analogues of those on a surface. The reaction was listed by rule, so the same pair may react faster in another way, and its molecules may never have been made. Each is taken as a monomer, though some, such as BH3 and many of Al's, dimerise. Formulas show which atoms are joined, and no multiple bonds.", "method": {"program": "PySCF 2.15.1, in Gaussian basis sets with density fitting. Elements beyond Kr have scalar-relativistic core potentials, and lighter ones no relativity.", "search": "The learned potential OrbMol-v2 searched each molecule's shapes, conformers and spins. It sought the path from random guesses with the bonds half made, and by drawing the free molecules together, and followed each saddle down on both sides. Isomers of one complex are taken to interconvert freely.", "structures": "The lowest few forms of each molecule and the lowest path's saddles were relaxed in ωB97X-D3(BJ), in def2-TZVP with def2-SVP on C and H. So were that path's intermediates, and the reactants' complex and the deepest one where the potential binds them by over 34 kJ/mol, in one whole spin. That functional also gave the harmonic vibrations (by finite differences), the dipoles, the Mayer bond orders and the Hirshfeld charges, whose free atoms are spherical, spin-restricted Hartree–Fock ones.", "energies": "Single points on those structures in def2-TZVPD, with no counterpoise correction. ωB97M-V is the main method, and each molecule has the spin that is lowest in it. Open shells are unrestricted, and so is a singlet saddle, pair's complex or molecule with a partly filled d shell, where ωB97X-D3(BJ) finds that lower. Those states were tested for stability only in that functional, from which the others start. The d⁰ molecules of Cr, Ru and Os were tested too, unless a doubt says otherwise, but are taken as open shells only where all four functionals prefer that by 8 kJ/mol or more, since exact exchange favours it. Other singlet molecules are restricted and untested. r²SCAN has no exact exchange, and usually puts barriers too low. Spin–orbit coupling is left out, but for the levels of free O, OH and halogen atoms, which are from separate first-order PBE0 runs in our DFT code.", "thermal_terms": "Ideal gases at 1 bar, of rigid rotors with unscaled harmonic vibrations, each in one conformer. The entropy of modes under about 100 cm⁻¹ is damped by Grimme's formula. All the methods share these terms.", "rates": "Transition-state theory from the free reactants over each saddle, with Eckart's tunnelling. That is in series with their meeting, as hard spheres 5 Å across, and with the products' parting, by detailed balance with such a meeting (or for a single product, with its falling apart at kT/h). They're forward rates, in the limit of high pressure, with any complex in a steady state. An error of 10 kJ/mol changes one eightfold at 300 °C. The shared entropies' error can be tenfold too, and isn't in the spread."}, "known_errors": ["Against measurements on small molecules, ωB97M-V missed three of our five marks. Its reaction enthalpies are off by 7 kJ/mol on average (8%) in 27 cases with no transition metal, which passed, and by 20 (24%) in 14 with one, which missed. Its 16 rates of abstraction are off threefold on average, which passed. Its 12 other rates are off twentyfold, and their changes between like cases by 106%, which missed. The worst are its only two of transition metals: Ti(NMe2)4 with NH3 is ten million times too slow, for no known reason, and Fe(CO)4 with H2, which changes spin, 20,000 times too fast. Its 20 activation energies are off by 7 kJ/mol (42%), which missed. In that order CCSD(T), which lacks that Ti case, is off by 6%, 16%, elevenfold, eightfold and 21%. Four more cases have no calculated rate. Nearly all the rates are of silanes and germanes, and none is of Mo, W, Ru, Rh or Ir, nor of an exchange between centres, a silylation, an addition to an oxo or a transfer of O.", "In 47 random cases with a rate, most of them small, a separate search from other random starts gave one over ten times higher in 1 (2%), by 300,000 times, and over ten times lower in 2.", "DFT refines only the potential's lowest saddle for a stage, unless that fails. "], "molecules": {"Rh(C2H4)2(acac)": {"spin": "singlet", "charges_e": ["Rh +0.36"], "dipole_D": 1.29, "symmetry_number": 2}, "CH3CH2I": {"spin": "singlet", "reacting_bonds": ["C–I 2.13 Å, order 1.03"], "charges_e": ["C -0.08"], "dipole_D": 1.91, "symmetry_number": 1}, "Rh(C2H4)2(C2H5)(acac)I": {"spin": "singlet", "reacting_bonds": ["Rh–C 2.07 Å, order 0.97", "Rh–I 2.61 Å, order 0.98"], "charges_e": ["Rh +0.42"], "dipole_D": 6.12, "symmetry_number": 1}}, "the_parted_bond_in_the_product": "C–I 3.20 Å, order 0.00", "reaction_enthalpy_at_298_K_kJ_mol": {"ωB97M-V": -15.2, "PW6B95-D3(BJ)": -14.6, "PBE0-D3(BJ)": -2.6, "r²SCAN-D4": -16.1, "range": "13.5 kJ/mol, 111% of their mean size", "signs": "agree"}, "of_which_zero_point_kJ_mol": 5.0, "reaction_entropy_at_298_K_J_mol_K": -173.3, "ωB97M-V_reaction_free_energy_at_1_bar_kJ_mol": {"100 °C": 49.8, "200 °C": 67.3, "300 °C": 84.5, "400 °C": 101.6}, "paths": [{"whole_spin": "singlet", "tries": 224, "path": "The lowest found. A lower one may exist.", "stages": [{"saddle_between": "the reactants' complex and the product, by descents on the potential, whose saddle is like this one", "imaginary_mode_cm-1": "382i", "enthalpy_over_the_free_reactants_at_298_K_kJ_mol": {"ωB97M-V": 144.1, "PW6B95-D3(BJ)": 129.6, "PBE0-D3(BJ)": 135.7, "r²SCAN-D4": 112.5, "range": "31.6 kJ/mol, 24% of their mean size", "signs": "agree"}, "of_which_zero_point_kJ_mol": 0.9, "entropy_at_298_K_J_mol_K": -177.6, "parting": ["C–I 2.56 Å, order 0.56"], "forming": ["Rh–C 2.57 Å, order 0.39", "Rh–I 2.67 Å, order 0.67"], "charge_on_the_first_reactants_atoms_e": 0.0, "structure_Å": "Rh 0.00 0.00 0.00; C 0.06 -1.48 -1.59; H 0.79 -1.15 -2.33; H -0.94 -1.69 -1.96; C 0.49 -2.05 -0.40; H -0.16 -2.68 0.21; H 1.56 -2.12 -0.17; C -2.07 0.17 -0.45; H -2.37 -0.31 -1.38; H -2.33 1.22 -0.35; C -1.88 -0.60 0.72; H -2.01 -1.68 0.70; H -2.00 -0.14 1.71; C -0.13 3.64 2.36; H -1.22 3.74 2.41; H 0.32 3.98 3.31; H 0.23 4.28 1.54; C 0.22 2.20 2.05; O -0.33 1.77 0.97; C 1.05 1.50 2.92; H 1.42 2.05 3.78; C 1.44 0.13 2.81; C 2.34 -0.44 3.89; H 3.37 -0.47 3.49; H 2.03 -1.47 4.12; H 2.34 0.17 4.80; O 1.12 -0.65 1.89; C 0.04 1.27 -3.18; H -0.73 0.49 -3.19; H 0.95 0.87 -3.65; H -0.31 2.11 -3.81; C 0.30 1.81 -1.80; H -0.59 2.05 -1.22; H 0.96 2.67 -1.80; I 2.43 0.79 -0.80"}]}], "rates": {"°C": [100, 200, 300, 400], "log10_rate_constant_cm3_per_molecule_and_s": {"ωB97M-V": [-35.9, -31.5, -28.6, -26.6], "PW6B95-D3(BJ)": [-33.9, -29.9, -27.3, -25.5], "PBE0-D3(BJ)": [-34.7, -30.6, -27.9, -25.9], "r²SCAN-D4": [-31.5, -28.0, -25.8, -24.1], "range": [4.4, 3.5, 2.8, 2.5]}, "ωB97M-V_log10_chance_per_collision": [-26.2, -21.9, -19.1, -17.0], "ωB97M-V_limited_at_300_°C_by": "a saddle", "ωB97M-V_tunnelling_factor_at_the_highest_saddle": [1.1, 1.1, 1.0, 1.0]}, "doubts": ["A single product has to lose its energy in collisions, so at a reactor's low pressure the rate can be far lower, or the product may fall apart in another way.", "Only side-on paths were sought, and none by attack on the carbon's back or by radicals."], "run_times": ["search over shapes, conformers and spins, with the learned potential OrbMol-v2, 2 runs (27 to 35 atoms): 146 to 329 s each on 16 vCPUs (AMD EPYC).", "ωB97X-D3(BJ) relaxations and vibrations, and single points in four functionals, in PySCF, 2 runs (27 to 35 atoms): 2,553 to 13,109 s each on 16 vCPUs (Intel Xeon).", "search over shapes, conformers and spins, with the learned potential OrbMol-v2 (8 atoms): 19 s on 4 vCPUs (AMD EPYC).", "ωB97X-D3(BJ) relaxations and vibrations, and single points in four functionals, in PySCF (8 atoms): 100 s on 4 vCPUs (AMD EPYC).", "search for a reaction's path, with the learned potential OrbMol-v2, 2 runs (35 atoms): 1,257 to 2,857 s each on 16 vCPUs (AMD EPYC, Intel Xeon).", "ωB97X-D3(BJ) saddle search and vibrations, and single points in four functionals, in PySCF (35 atoms): 5,484 s on 16 vCPUs (AMD EPYC)."]}